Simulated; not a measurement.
{"property": "local vibrational modes of a defect", "host": "Hf₀.₅Zr₀.₅O₂ in hafnia's polar orthorhombic form, with Hf and Zr in alternate (001) planes", "formula": "HfZrO4", "defect": "C on a site of O paired with La on a site of Zr", "symbol": "C_O–La_Zr", "charge": "-1", "space_group_of_the_host": "Pc", "series": ["Local modes of C on a site of O paired with another defect, in Hf₀.₅Zr₀.₅O₂ in hafnia's polar orthorhombic form, with Hf and Zr in alternate (001) planes", "Local modes of C_O–La_Zr in Hf₀.₅Zr₀.₅O₂ in hafnia's polar orthorhombic form, with Hf and Zr in alternate (001) planes, by charge", "Local modes of C_O–La_Zr(-1) across hosts"], "method": "Every value is calculated by DFT, and not measured, in the plane-wave PAW program VASP 6.6.1, and is in the meta-GGA r²SCAN unless it's under another method's name. The cell has 96 sites, on the lattice of r²SCAN in our DFT code, with one mean-value k-point, a cutoff of 500 eV and the PAW files C_GW_new, Hf_sv_GW, La_GW, O_GW_new and Zr_sv_GW. Its charge has a uniform background, and its forces no correction for that. Each run began with a rough one in PBEsol, from neutral atoms, whose mismatch in charge can set off a BRMIX warning there. The form and spin that it starts from were the lowest at this charge in HSE06, in a search of many sites, shapes and spins in our DFT code, on an earlier build, in which this charge is stable for some Fermi levels. That leaves out states whose carrier spreads into the host's bands. Such a search misses a lower form in about 4% of cases. r²SCAN relaxed that start, and moved the light atom (C#1) by ±0.02 Å along three axes. The other force constants began as the perfect supercell's in r²SCAN, with guessed springs for new bonds. Those that a local mode needs were then calculated, by further moves along it, until at least 95% of it lay along calculated moves. That analysis is by our own code. To compare methods, the screened hybrid HSE06 and the GGAs PBEsol and RPBE were each set to relax the defect in that cell, and to move it there along the highest of those modes, up to three (only the highest of a degenerate set), allowing for a small change in their shape. All keep that one lattice. Each method's own would change its values. There is no dispersion term, spin–orbit coupling, temperature or zero-point expansion of the lattice.", "lab_check": "For modes of heavier atoms, r²SCAN passed a check against 45 measured lines in semiconductors, with none in an oxide. It found no mode for one. Its harmonic values of the rest were 2.0% off on average and 9% at worst, and its changes between defects in one host were 8% off, with the right sign in 269 of the 270 that were over 3%. HSE06 was about 2% off, and PBEsol and RPBE 3 to 4% too low. Over both H and heavier atoms, 45 isotope shifts were 4.6% off. Most of the measured lines were read in abstracts, reviews and tables, and no mode in a gap of the host's bands was among them.", "known_error": "In 95 defects in oxides, nitrides and other crystals with wide gaps, a cell of about twice this size changed local modes by 0.5% on average and 2.6% at most, but for one that relaxed otherwise. A 2×2×2 k-mesh changed those of about 120 defects by 0.2% on average and 3% at most. Harder PAW files at 950 eV changed 115 defects' modes by 0.5% on average and 7% at most. Moving every atom changed three defects' by at most 0.2%. A mode near a band's edge can count as local in one cell and not in another, and one can be missed if it's weakly localised, above all in a gap, or if it lies mostly on a displaced neighbour. Under 1,000 cm⁻¹ HSE06's values, which come from its forces, are now and then rough. ", "definitions": "A local mode here lies outside the perfect crystal's phonon bands (over 1% above their top, or in a gap and 2.5% clear of them), and has at least 30% of its kinetic energy on the light atoms and their neighbours. The defect's other atoms may have modes of their own, which are given apart, and only where they were calculated and lie over 2% above the bands. The point group is that of the atoms within about 3 Å of the defect, to 0.05 Å. Modes that it makes degenerate are given as one, at their mean, since the cell's shape and its k-points can split them, and can lower the point group too. Wavenumbers are harmonic unless they're called anharmonic, and are for each element's commonest isotope. Whether a mode shows in infrared absorption or Raman scattering isn't calculated. A light atom's force constants and own wavenumbers are with every other atom held, along its three principal axes, and aren't lines of a spectrum. Its quartiles are those of the wavenumbers among which its kinetic energy along that axis is shared once all atoms move. Inside the host's bands these are rough, since they rest mostly on the perfect crystal's force constants, and are no sharp lines. A small v is a vacancy.", "structure_in_r²SCAN": {"shape": "One C lies 0.73 Å from a 4-fold site of O, with 1 O at 1.56 Å, 1 Zr at 2.12 Å, 2 Hf at 2.12 to 2.36 Å and 1 La at 2.46 Å. One La lies on a 7-fold site of Zr, with 7 O at 2.28 to 2.80 Å and 1 C at 2.46 Å. Those two atoms are 2.46 Å apart.", "point_group": "C1", "atoms_Å": {"C#1": "0.000 0.000 0.000", "O#2": "0.525 1.379 0.516", "Hf#3": "-1.503 0.781 1.268", "Zr#4": "1.204 0.705 -1.600", "Hf#5": "1.408 -1.561 1.075", "La#6": "-1.377 -1.616 -1.247"}, "largest_force_left_eV/Å": 0.009}, "electrons_in_r²SCAN": {"net_spin_μB": 0, "least_gap_within_one_spin_at_the_k_point_eV": 2.6, "energies_of_other_net_spins_above_it_unrelaxed_eV": {"2 μB": 2.5}}, "top_of_the_host's_phonon_bands_in_r²SCAN": "784 cm⁻¹, from the force constants of a perfect cell of 144 sites. Those lack the long-range field of the longest longitudinal optical waves, which may lie higher, or in a gap. Without that field a gap among the optical bands can also close, and a mode in it then isn't listed.", "local_modes": [{"r²SCAN_wavenumber_cm⁻¹": 866, "degeneracy": 1, "lies": "11% above the host's phonon bands", "motion": "C#1 moves to and fro between Hf#3 and Zr#4, lengthening one distance as it shortens the other: an asymmetric stretch.", "shares_of_its_kinetic_energy": {"C#1": 0.86}, "moves_for_a_longest_of_1": {"C#1": "-0.68 0.03 0.73", "Zr#4": "0.03 0.01 -0.04"}, "changes_of_bonds_with_those_moves": {"C#1–Hf#3": -0.96, "C#1–Zr#4": 0.98}, "isotopes_in_r²SCAN": [{"change": "¹³C in place of ¹²C at C#1", "wavenumber_cm⁻¹": 837, "shift_cm⁻¹": -29.1}], "by_method_cm⁻¹": {"r²SCAN": 866, "HSE06": 873, "PBEsol": 843, "RPBE": 853, "r²SCAN with harder PAW files at 950 eV": 867}, "methods'_range_as_%_of_their_mean": 3.5}], "light_atoms_in_r²SCAN": [{"atom": "C#1", "neighbours_Å": {"O#2": 1.563, "Hf#3": 2.116, "Zr#4": 2.123, "Hf#5": 2.361, "La#6": 2.462}, "principal_axes": [{"axis": "-0.68 0.05 0.73", "force_constant_eV/Å²": 30.3, "own_wavenumber_cm⁻¹": 828, "quartiles_cm⁻¹": [870, 870, 870]}, {"axis": "0.36 0.89 0.28", "force_constant_eV/Å²": 15.6, "own_wavenumber_cm⁻¹": 594, "quartiles_cm⁻¹": [430, 640, 730]}, {"axis": "-0.64 0.46 -0.62", "force_constant_eV/Å²": 11.6, "own_wavenumber_cm⁻¹": 514, "quartiles_cm⁻¹": [450, 520, 570]}]}], "bonds_by_method_Å": {"C#1–O#2": {"r²SCAN": 1.563, "HSE06": 1.544, "PBEsol": 1.536, "RPBE": 1.564, "r²SCAN with harder PAW files at 950 eV": 1.562}}, "host_crystal": {"primitive_cell_Å": ["0.0000 5.0511 0.0000", "-0.0077 0.0000 5.0781", "5.2654 0.0000 -0.0080"], "supercell_matrices": {"96 sites": [[0, 0, 2], [1, 2, 0], [-2, 0, 1]]}}, "run_times": ["r²SCAN relaxation, force constants and local modes, in VASP, in the small cell (96 atoms): 3,599 s on 16 vCPUs (AMD EPYC).", "another method's or cell's relaxation and displacements, in VASP, with no result as it passed its time limit: 43,204 s on 32 vCPUs (AMD EPYC).", "HSE06 relaxation and displacements, in VASP, in the small cell (96 atoms): 5,470 s on 60 vCPUs (Intel Xeon).", "PBEsol relaxation and displacements, in VASP, in the small cell (96 atoms): 1,048 s on 16 vCPUs (AMD EPYC).", "RPBE relaxation and displacements, in VASP, in the small cell (96 atoms): 1,234 s on 16 vCPUs (Intel Xeon).", "r²SCAN relaxation and displacements, in VASP, in the small cell, with harder PAW files at 950 eV (96 atoms): 8,224 s on 16 vCPUs (Intel Xeon).", "r²SCAN single point at another spin, in VASP, in the small cell (96 atoms): 324 s on 16 vCPUs (Intel Xeon)."]}